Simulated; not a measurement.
{"formula": "Ta3V2Ge3", "space_group": "P6_3/mcm", "property": "magnetic ground state among collinear orders", "method": {"name": "r²SCAN", "program": "dft", "known_error": "On metals of V to Ni other than oxides and halides in our tests, it told rightly whether a magnet has a net moment or is an antiferromagnet in 82 of 96, made strong magnets' net moments 14% too large on average, and gave moments to 13 of 22 that have no magnetic order. Its competing phases and elements may have used any of our builds. Put on one zero, their energies agreed within 0.13 meV per atom in nine of ten, but about one magnetic run in fifty ended in another state."}, "notes": ["The moments are spins alone, and a site's is that within a sphere whose radius is about 0.4 of its atom's shortest bond.", "The values with spin–orbit coupling rest on a further run, with no atom moved and the spins started along c. All the others leave it out.", "Plain r²SCAN's moments in the antiferromagnetic metals that we tested were about right where the measured ones are large, but 1 to 2 μB too high where those are about 2 μB or less. Plain r²SCAN also gives moments, small or large, to many metals that have no magnetic order."], "caution": "Some of these results are doubtful; see the notes after them.", "values": {"magnetic_order": "antiferromagnetic", "kind_of_order_is_decided_in_this_method": false, "net_moment_μB_per_formula_unit": 0.0, "site_moments_μB": {"V": [0.66, -0.66]}, "with_spin_orbit": {"sizes_of_spin_moments_μB": {"V": 0.6}}, "without_it_on_the_same_k_points": {"sizes_of_spin_moments_μB": {"V": 0.61}}, "list_of_orders": [{"order": "the ground state's order (spins opposed in all of the V–V pairs at 2.52 Å)", "energy_meV_per_magnetic_atom": -2.6}, {"order": "no moments", "energy_meV_per_magnetic_atom": 0}]}, "structure": {"cell": {"a": 7.474, "c": 5.055}, "sites": [["Ta", "6g", 0.2345, 0, 0.25], ["V", "4d", "1/3", "2/3", 0], ["Ge", "6g", 0.5954, 0, 0.25]], "relaxed_in": "r²SCAN", "starting_structure": "a guess, made by putting other elements into another crystal's structure, and relaxing or resizing it with learned potentials"}, "ground_state": {"method": "r²SCAN", "program": "dft", "energy_above_hull_meV_per_atom": 5}, "notes_on_the_results": {"notes": ["By their coarse meshes of k-points, the list's energies can be several meV off.", "The magnetic order is undecided, since the lowest states are too close to rank with confidence. The values are for one of them. Spins are opposed in all of the V–V pairs at 2.53 Å. The spins form alternating (001) layers, 2.5 Å apart. Only some starts reach its moments, and DFT often gives such a metal moments that the real one lacks, so this one's may not be real.", "This is the lowest state found from 16 collinear starts. The list's distances and energies, per V, are from rougher runs with fewer k-points, on the structure relaxed from parallel spins. With the two compared states relaxed and with the full k-points, this state lies 3.0 meV per V below the state without moments."]}}